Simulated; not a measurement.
{"formula": "FrPaO3", "space_group": "Pm-3m", "property": "orbital make-up of the electronic states", "method": {"name": "r²SCAN, with Löwdin's projections of the states", "program": "our DFT code", "known_error": "In our tests on 61 crystals, our DFT code and VASP agreed within 0.05 eV on a centre and 1 point on a share nine times in ten, but another choice of orbitals often changes a share by 10 to 60% of itself, and typically moves a centre by 0.1 eV, or by 0.3 for an early metal's d and 0.7 for a metal's p."}, "notes": ["Our DFT code projects the states on free atoms' orbitals, made orthogonal by Löwdin's method, and our own script averages over energy, so counts and shares are approximate.", "A shell's centre is the mean energy of the middle 80% of its filled states, over all its element's atoms, and its marks are the means around their 10% and 90% points. Its count includes its share of the bonds, so a formally empty shell has one too.", "What a shell has below the lowest energy that is counted, as in the 2s bands of N, O and F, is left out, so its count can be short.", "Energies are from the valence-band top, and states are counted down to −12 eV. A shell may have gaps between its marks, so its centre is a mean and needn't be a level. Weight in a distant band can pull a mark far out, and the centre too.", "In reality the 5f states of Pa are much changed by spin–orbit coupling and by correlation, which are left out, so their figures are only a rough guide.", "The shares of the highest filled and the lowest empty state are means over any states that are degenerate with them. Those within 0.3 eV can differ, since a flatter band nearby can outweigh that state.", "The rest of the states lies in shells that aren't named, such as most elements' outer s, or in no orbital, as between the atoms. Most metals' empty p shells aren't projected on, so their neighbours' counts and shares take in part of that weight.", "The d shell of Pa is wide enough to take in part of the neighbours' states, so its weight in the filled states can be too high.", "The remaining notes are on the crystal's structure and ground state.", "Nearly all the compounds of Fr from which the hull is built are copies of like elements' compounds, so a missing competing phase is likelier than usual.", "Few compounds of Pa have been made, so a missing competing phase is likelier than usual.", "Where empty 5f levels set the gap, that in r²SCAN can be far narrower than a hybrid functional's, and we haven't tested it against measurement.", "With spin–orbit coupling a gap in r²SCAN is usually too narrow, so it needn't be nearer the real one than the gap without."], "structure": {"cell": {"a": 4.459}, "sites": [["Fr", "1a", 0, 0, 0], ["Pa", "1b", 0.5, 0.5, 0.5], ["O", "3c", 0, 0.5, 0.5]], "relaxed_in": "r²SCAN", "starting_structure": "a guess, made by putting other elements into another crystal's structure, with its cell estimated from like compounds, by learned potentials and a fit to DFT's volumes"}, "values": {"filled_shells": {"Pa 6d": {"electrons_per_atom": 1.7, "centre_eV": -3.04, "lower_mark_eV": -5.7, "upper_mark_eV": -1.5}, "Pa 5f": {"electrons_per_atom": 1.5, "centre_eV": -1.66, "lower_mark_eV": -3.1, "upper_mark_eV": -0.8}, "O 2p": {"electrons_per_atom": 4.7, "centre_eV": -1.73, "lower_mark_eV": -3.7, "upper_mark_eV": -0.6}}, "shares_within_0.3_eV_of_the_valence_band_top_percent": {"O 2p": 82, "Pa 5f": 2, "Pa 6d": 1, "the rest": 15}, "shares_within_0.3_eV_of_the_conduction_band_bottom_percent": {"Pa 5f": 98, "the rest": 1}, "shares_of_the_highest_filled_state_percent": {"O 2p": 83, "Pa 5f": 2, "the rest": 15}, "shares_of_the_lowest_empty_state_percent": {"Pa 5f": 99, "the rest": 1}}, "ground_state": {"method": "r²SCAN", "program": "our DFT code", "energy_above_hull_meV_per_atom": 0, "magnetic_order": "none"}, "run_times": {"this_property": ["Our DFT code, r²SCAN single point with density of states (5 atoms, 6×6×6 k-mesh, 13×13×13 k-mesh for the density of states): 17 s on 4 vCPUs (Intel Xeon)."]}}